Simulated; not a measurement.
{"material": "Cmce CoGe₂(201) on Immm Na₂PtO₂(001)", "family": "metals on semiconductors and insulators", "design": {"substrate": "Na2PtO2", "film": "CoGe2", "fit": 1}, "method": "One abrupt interface between two stoichiometric slabs in vacuum, at 0 K, with the film strained to the substrate. Indices are on the axes of each space group's standard setting. Each crystal was relaxed beforehand in r²SCAN+rVV10 in VASP. The learned potential PET-MAD ranked its faces and endings, and with D3 chose the arrangement, and but for magnetic metals and some other magnets set the film's thinning and inner displacements and each slab's far face, which DFT holds as they are. r²SCAN+rVV10 in our DFT code (PAW, 480 eV, dipole correction) relaxed up to 6 Å on each side of the interface, and the same atoms of each slab alone, for up to three pairs of endings. The values are those of the pair with the highest work of separation less the cost of its two cuts, which is the potential's less what the bare slabs gain in DFT. Band edges are those of the unstrained bulk crystals in HSE06, plus any spin–orbit shift from r²SCAN in VASP, lined up by the atoms' potentials in each slab's middle, and followed to the interface along any field there.", "check_against_measurements": {"summary": "The barriers were compared with published measurements on 249 pairs, whatever face was measured and with a pair's two barriers related by its measured gap, and were 0.45 eV off for electrons and 0.53 for holes (root mean square), with the largest misses on wide gaps. Their differences between two substrates under one metal beat predicting none, though for electrons only narrowly without the gaps of over 5 eV, but those between two metals on one substrate didn't: they were 0.44 eV off against 0.38, though 70% of those measured at 0.2 eV or more had the right sign. The works were compared with those of 62 pairs, mostly from liquid drops on ceramics or glass and then raised by 28% (the median by which the solid metals' calculated surface energies exceed their liquids' measured surface tensions), and were 0.76 J/m² too high on average, most of all on nitrides, SiC and diamond, and their differences were worse than predicting none (1.04 against 0.54 J/m²). The dipole is unchecked. Where two metals' barriers were calculated to differ by 0.65 eV or more, the measured difference was typically a third of that, so a ranking of metals is the calculation's, and may not hold in real contacts. The 25 electron barriers that were calculated at 0.6 eV or less, with 1.5 eV or more for holes, were 0.5 eV too low on average. About a fifth of the library was added after this comparison: most of its magnets, ordered alloys and semimetals, every crystal of over 24 atoms, and those with Pr, Nd or a noble gas. Eleven electron barriers with those metals, seven of them Cr's, were then 0.77 eV off, or 0.43 without Cr on BN, which was 2.2 eV too low. Three more were stopped unfinished.", "properties": {"electron barrier": {"bar": "missed, with an error in a change of substrate of 0.63 eV, against a bar of 0.40 and 1.31 for predicting no change", "least_change_taken_as_resolved": "0.65 eV"}, "hole barrier": {"bar": "missed, with an error in a change of substrate of 0.80 eV, against a bar of 0.40 and 1.71 for predicting no change", "least_change_taken_as_resolved": "0.8 eV"}}, "failed": {"a barrier's change between two metals on one substrate": "an error of 0.44 eV, against a bar of 0.40 and 0.38 for predicting no change", "work of separation": "an error in a change of 1.04 J/m², against a bar of 0.45 and 0.54 for predicting no change"}}, "known_limit": "Against measurements of liquid metals on crystals with a gap, this method's works of separation did worse than predicting no change. They are those of ideal, clean faces, and can be many times the measured ones, above all on diamond, SiC and nitrides. Our DFT code often warns that a k-mesh, which is shifted off Γ, lacks the crystal's symmetry. For 107 bulk crystals with that warning, the HSE06 gaps were within 0.1 eV of VASP's. Its effect on the slabs is untested.", "warnings": ["Nothing tests how far the two crystals would react in time, or whether this interface could be grown. Other faces, endings or oxygen contents can give very different values."], "substrate": {"formula": "Na2PtO2", "space_group": "Immm", "lattice_lengths_A": [3.136, 4.539, 9.351], "face": "(001)", "cells_in_the_ending": 1, "outer_planes_before_relaxing": "Na, O at 0.3 Å, Pt at 1.6 Å, O at 3.0 Å", "on_the_relaxed_bare_face": "each element's outermost atom lies at a depth of 0.0 Å for Na, 0.1 Å for O and 1.5 Å for Pt", "hse06_gap_eV": 3.19, "r2scan_rvv10_gap_without_spin_orbit_coupling_eV": 1.97, "spin_orbit_coupling_included": true, "bare_ionisation_energy_eV": 3.63, "bare_electron_affinity_eV": 0.44}, "film": {"formula": "CoGe2", "space_group": "Cmce", "lattice_lengths_A": [10.748, 5.582, 5.584], "face": "(201)", "cells_in_the_ending": 1, "outer_planes_before_relaxing": "CoGe, CoGe₂ at 0.4 Å, Ge at 0.7 Å, CoGe at 2.1 Å", "on_the_relaxed_bare_face": "each element's outermost atom lies at a depth of 0.0 Å for Ge and 0.4 Å for Co", "note": "The lattice lengths are the unstrained crystal's, and the bare levels the strained film's.", "bare_work_function_eV": 4.83}, "fit": "2 cells of CoGe₂(201) on 6 of Na₂PtO₂(001), with [010] along [110], in 85.4 Å² and 192 atoms; the film is strained by +0.6% and −1.8% in the plane and +0.7% along its normal", "values": {"electron_barrier_eV": 2.34, "hole_barrier_eV": 0.85, "work_of_separation_J_per_m2": 0.64, "shortest_distance_across_A": 1.95, "interface_dipole_eV": 2.05}, "standard_errors": {}, "definitions": {"electron_barrier_eV": "The substrate's conduction edge less the Fermi level.", "hole_barrier_eV": "The Fermi level less the substrate's valence edge.", "work_of_separation_J_per_m2": "The energy to part the interface into two relaxed slabs, with the film still strained.", "shortest_distance_across_A": "The shortest distance between an atom of the substrate and one of the film.", "interface_dipole_eV": "How far joining raises the film's levels against the substrate's, from where a common vacuum level puts them."}, "search": ["the learned potential PET-MAD, with D3's dispersion, relaxed 32 placings, and has a work of separation of 0.75 J/m² for this one", "Na₂PtO₂ ends, before relaxing and in one cell of its face, in Na, O at 0.3 Å, Pt at 1.6 Å, O at 3.0 Å", "CoGe₂ ends, before relaxing and in one cell of its face, in CoGe, CoGe₂ at 0.4 Å, Ge at 0.7 Å, CoGe at 2.1 Å"], "other_endings": [], "bonding": "shortest distance across 1.95 Å (Ge–O, the film's atom first); contacts within 1.17 times their covalent radii and 0.7 Å of both atoms' shortest: Ge–O 1.2 per nm² at 1.95 Å, Co–Na 4.7 per nm² at 2.87–3.40 Å, Ge–Na 7.0 per nm² at 2.88–3.25 Å", "structure": {"cell_A": [[3.136, 4.539, 0.0], [-12.544, 9.078, 0.0], [0.0, 0.0, 43.2]], "symbols": "Na O Pt O Na Na O Pt O Na Na O Pt O Na Na O Pt O Na Na O Pt O Na Na O Pt O Na Na O Pt O Na Na O Pt O Na Na O Pt O Na Na O Pt O Na Na O Pt O Na Na O Pt O Na Na O Pt O Na Na O Pt O Na Na O Pt O Na Na O Pt O Na Na O Pt O Na Na O Pt O Na Na O Pt O Na Na O Pt O Na Na O Pt O Na Na O Pt O Na Na O Pt O Na Na O Pt O Na Ge Co Ge Ge Co Ge Ge Co Ge Ge Co Ge Ge Co Ge Ge Co Ge Ge Co Ge Ge Co Ge Ge Co Ge Ge Co Ge Ge Co Ge Ge Co Ge Ge Co Ge Ge Co Ge Ge Co Ge Ge Co Ge Ge Co Ge Ge Co Ge Ge Co Ge Ge Co Ge Ge Co Ge Ge Co Ge Ge Co Ge Ge Co Ge", "substrate_atoms": 120, "positions_from_the_learned_potential_A": [[-9.41, 9.09, 6.63], [-9.4, 11.36, 6.8], [-7.84, 11.35, 8.1], [-9.4, 11.35, 9.43], [-9.41, 9.08, 9.81], [-7.83, 11.35, 11.16], [-10.98, 9.08, 11.52], [-9.41, 13.62, 12.84], [-10.98, 9.08, 14.17], [-7.84, 11.35, 14.49], [-9.41, 9.08, 15.87], [-9.41, 11.35, 16.19], [-7.84, 11.35, 17.52], [-9.41, 6.82, 18.83], [-9.43, 9.08, 19.22], [-7.83, 11.34, 20.6], [-10.96, 9.07, 21.0], [-9.4, 9.04, 22.32], [-7.8, 8.99, 23.56], [-7.96, 11.2, 23.94], [-6.27, 4.55, 6.63], [-6.27, 6.82, 6.8], [-4.7, 6.81, 8.1], [-6.27, 6.81, 9.43], [-3.14, 9.08, 9.81], [-4.7, 6.81, 11.16], [-4.7, 9.08, 11.52], [-6.27, 9.08, 12.84], [-4.7, 9.08, 14.17], [-4.7, 6.81, 14.49], [-3.14, 9.08, 15.87], [-6.27, 6.81, 16.19], [-4.7, 6.81, 17.52], [-3.14, 6.82, 18.82], [-3.16, 9.08, 19.14], [-4.7, 6.81, 20.55], [-4.75, 9.08, 20.85], [-3.14, 9.08, 22.13], [-4.7, 4.57, 23.37], [-4.79, 6.79, 23.93], [-6.27, 9.09, 6.63], [-9.4, 6.82, 6.8], [-7.84, 6.81, 8.1], [-9.4, 6.81, 9.43], [-6.27, 9.08, 9.81], [-7.83, 6.81, 11.16], [-7.84, 9.08, 11.52], [-9.41, 9.08, 12.84], [-7.84, 9.08, 14.17], [-7.84, 6.81, 14.49], [-6.27, 9.08, 15.87], [-6.27, 11.35, 16.19], [-7.84, 6.81, 17.52], [-6.27, 6.82, 18.83], [-6.31, 9.09, 19.18], [-7.83, 6.8, 20.55], [-7.9, 9.06, 20.95], [-6.27, 9.05, 22.22], [-4.67, 9.02, 23.42], [-7.89, 6.72, 23.79], [-3.14, 4.55, 6.63], [-3.13, 6.82, 6.8], [-1.56, 6.81, 8.1], [-3.13, 6.81, 9.43], [-3.14, 4.54, 9.81], [-1.56, 6.81, 11.16], [-4.7, 4.54, 11.52], [-3.14, 9.08, 12.84], [-4.7, 4.54, 14.17], [-1.57, 6.81, 14.49], [-3.14, 4.54, 15.87], [-3.14, 6.81, 16.19], [-1.57, 6.81, 17.52], [0.0, 6.8, 18.82], [-3.13, 4.54, 19.13], [-1.57, 6.81, 20.52], [-4.71, 4.55, 20.8], [-3.14, 4.56, 22.11], [-1.59, 4.61, 23.39], [-1.62, 6.86, 23.76], [-0.0, 0.01, 6.63], [0.0, 2.28, 6.8], [-10.97, 11.35, 8.1], [0.01, 2.27, 9.43], [3.13, 4.54, 9.81], [-10.97, 11.35, 11.16], [1.57, 4.54, 11.52], [-0.0, 4.54, 12.84], [1.57, 4.54, 14.17], [-10.98, 11.35, 14.49], [-9.41, 13.62, 15.87], [0.0, 2.27, 16.19], [-10.98, 11.35, 17.52], [-9.41, 11.35, 18.84], [-12.5, 9.08, 19.22], [-10.97, 11.35, 20.64], [1.66, 4.57, 20.94], [0.0, 0.03, 22.33], [-10.94, 9.09, 23.68], [1.23, 2.63, 24.24], [-0.0, 4.55, 6.63], [-3.13, 2.28, 6.8], [-1.56, 2.27, 8.1], [-3.13, 2.27, 9.43], [-0.0, 4.54, 9.81], [-1.56, 2.27, 11.16], [-1.57, 4.54, 11.52], [-3.14, 4.54, 12.84], [-1.57, 4.54, 14.17], [-1.57, 2.27, 14.49], [-0.0, 4.54, 15.87], [-0.0, 6.81, 16.19], [-1.57, 2.27, 17.52], [0.01, 2.27, 18.83], [0.05, 4.53, 19.17], [-1.57, 2.29, 20.54], [-1.54, 4.54, 20.82], [0.0, 4.59, 22.17], [1.52, 4.7, 23.51], [-1.8, 2.39, 23.81], [-4.66, 8.55, 36.57], [-6.96, 8.39, 36.23], [-9.37, 8.33, 36.33], [-7.78, 10.66, 36.3], [-2.35, 8.37, 36.12], [-5.89, 6.2, 36.06], [-3.64, 6.91, 34.75], [-3.82, 9.42, 34.31], [-7.75, 7.2, 34.36], [-6.2, 9.51, 34.32], [-7.01, 11.77, 34.18], [-4.61, 4.27, 34.0], [-9.28, 8.94, 32.72], [-3.77, 5.99, 32.43], [-6.17, 6.0, 32.37], [-4.57, 8.25, 32.37], [-6.97, 8.3, 32.33], [-7.11, 10.74, 32.02], [-8.23, 6.93, 30.77], [-8.36, 9.35, 30.44], [-4.48, 4.83, 30.46], [-2.92, 7.13, 30.45], [-3.74, 9.38, 30.37], [-6.06, 8.73, 30.1], [-6.02, 6.57, 28.87], [-5.21, 10.43, 28.63], [-7.6, 10.43, 28.38], [-9.17, 8.18, 28.42], [-3.68, 5.96, 28.54], [-3.88, 8.49, 28.08], [-4.73, 4.65, 26.73], [-5.17, 6.99, 26.75], [-5.99, 9.28, 26.43], [-7.56, 6.96, 26.61], [-8.45, 9.2, 26.41], [-2.83, 6.82, 26.4], [0.04, 1.75, 36.57], [0.88, 6.12, 36.23], [-1.53, 6.06, 36.33], [-3.08, 3.85, 36.3], [-10.19, 10.64, 36.12], [1.95, 3.93, 36.06], [-11.48, 9.18, 34.75], [0.89, 2.61, 34.31], [0.09, 4.93, 34.36], [-1.49, 2.7, 34.32], [-2.31, 4.96, 34.18], [-9.32, 11.08, 34.0], [-1.44, 6.67, 32.72], [-8.47, 12.8, 32.43], [1.67, 3.73, 32.37], [0.14, 1.45, 32.37], [0.87, 6.03, 32.33], [-2.4, 3.94, 32.02], [-0.36, 4.64, 30.79], [-0.52, 7.07, 30.48], [-9.16, 11.65, 30.42], [-10.76, 9.39, 30.43], [0.99, 2.58, 30.36], [-1.33, 1.9, 30.08], [1.82, 4.31, 28.76], [-0.47, 3.61, 28.64], [-2.88, 3.67, 28.5], [-1.29, 5.87, 28.52], [-8.39, 12.75, 28.49], [0.95, 1.61, 28.03], [-9.45, 11.44, 26.73], [2.79, 4.75, 26.6], [-1.21, 2.53, 26.61], [0.33, 4.79, 26.48], [-0.52, 7.02, 26.63], [-10.73, 9.12, 25.7]], "relaxed_positions_A": [[-9.41, 9.09, 6.63], [-9.4, 11.36, 6.8], [-7.84, 11.35, 8.1], [-9.4, 11.35, 9.43], [-9.41, 9.08, 9.81], [-7.83, 11.35, 11.16], [-10.98, 9.08, 11.52], [-9.41, 13.62, 12.84], [-10.98, 9.08, 14.17], [-7.84, 11.35, 14.49], [-9.41, 9.08, 15.87], [-9.41, 11.35, 16.19], [-7.84, 11.35, 17.52], [-9.41, 6.81, 18.84], [-9.44, 9.08, 19.21], [-7.84, 11.34, 20.58], [-10.96, 9.07, 21.01], [-9.4, 9.05, 22.34], [-7.82, 8.99, 23.6], [-7.95, 11.22, 23.87], [-6.27, 4.55, 6.63], [-6.27, 6.82, 6.8], [-4.7, 6.81, 8.1], [-6.27, 6.81, 9.43], [-3.14, 9.08, 9.81], [-4.7, 6.81, 11.16], [-4.7, 9.08, 11.52], [-6.27, 9.08, 12.84], [-4.7, 9.08, 14.17], [-4.7, 6.81, 14.49], [-3.14, 9.08, 15.87], [-6.27, 6.81, 16.19], [-4.7, 6.81, 17.52], [-3.14, 6.81, 18.82], [-3.17, 9.08, 19.13], [-4.7, 6.81, 20.54], [-4.77, 9.07, 20.85], [-3.15, 9.07, 22.12], [-4.7, 4.56, 23.36], [-4.8, 6.77, 23.88], [-6.27, 9.09, 6.63], [-9.4, 6.82, 6.8], [-7.84, 6.81, 8.1], [-9.4, 6.81, 9.43], [-6.27, 9.08, 9.81], [-7.83, 6.81, 11.16], [-7.84, 9.08, 11.52], [-9.41, 9.08, 12.84], [-7.84, 9.08, 14.17], [-7.84, 6.81, 14.49], [-6.27, 9.08, 15.87], [-6.27, 11.35, 16.19], [-7.84, 6.81, 17.52], [-6.28, 6.82, 18.83], [-6.32, 9.08, 19.17], [-7.83, 6.79, 20.55], [-7.92, 9.06, 20.96], [-6.28, 9.04, 22.23], [-4.67, 9.01, 23.43], [-7.89, 6.71, 23.77], [-3.14, 4.55, 6.63], [-3.13, 6.82, 6.8], [-1.56, 6.81, 8.1], [-3.13, 6.81, 9.43], [-3.14, 4.54, 9.81], [-1.56, 6.81, 11.16], [-4.7, 4.54, 11.52], [-3.14, 9.08, 12.84], [-4.7, 4.54, 14.17], [-1.57, 6.81, 14.49], [-3.14, 4.54, 15.87], [-3.14, 6.81, 16.19], [-1.57, 6.81, 17.52], [0.0, 6.8, 18.83], [-3.13, 4.54, 19.12], [-1.57, 6.81, 20.51], [-4.72, 4.54, 20.79], [-3.14, 4.56, 22.09], [-1.59, 4.62, 23.38], [-1.66, 6.85, 23.71], [-0.0, 0.01, 6.63], [0.0, 2.28, 6.8], [-10.97, 11.35, 8.1], [0.01, 2.27, 9.43], [3.13, 4.54, 9.81], [-10.97, 11.35, 11.16], [1.57, 4.54, 11.52], [0.0, 4.54, 12.84], [1.57, 4.54, 14.17], [-10.98, 11.35, 14.49], [-9.41, 13.62, 15.87], [0.0, 2.27, 16.19], [-10.98, 11.35, 17.52], [-9.41, 11.35, 18.85], [-12.5, 9.08, 19.2], [-10.98, 11.35, 20.63], [1.68, 4.57, 20.93], [-0.01, 0.05, 22.32], [-10.95, 9.12, 23.72], [1.23, 2.6, 24.17], [-0.0, 4.55, 6.63], [-3.13, 2.28, 6.8], [-1.56, 2.27, 8.1], [-3.13, 2.27, 9.43], [-0.0, 4.54, 9.81], [-1.56, 2.27, 11.16], [-1.57, 4.54, 11.52], [-3.14, 4.54, 12.84], [-1.57, 4.54, 14.17], [-1.57, 2.27, 14.49], [0.0, 4.54, 15.87], [0.0, 6.81, 16.19], [-1.57, 2.27, 17.52], [0.01, 2.26, 18.84], [0.05, 4.54, 19.16], [-1.57, 2.29, 20.54], [-1.54, 4.55, 20.8], [0.01, 4.6, 22.16], [1.52, 4.71, 23.51], [-1.82, 2.4, 23.79], [-4.62, 8.53, 36.58], [-6.91, 8.37, 36.24], [-9.33, 8.31, 36.34], [-7.74, 10.64, 36.31], [-2.31, 8.35, 36.13], [-5.84, 6.17, 36.07], [-3.6, 6.89, 34.76], [-3.77, 9.4, 34.32], [-7.71, 7.17, 34.37], [-6.15, 9.48, 34.33], [-6.96, 11.74, 34.19], [-4.57, 4.25, 34.01], [-9.24, 8.91, 32.73], [-3.72, 5.97, 32.44], [-6.12, 5.98, 32.38], [-4.52, 8.23, 32.38], [-6.92, 8.28, 32.34], [-7.06, 10.72, 32.03], [-8.21, 6.92, 30.77], [-8.34, 9.34, 30.47], [-4.46, 4.83, 30.46], [-2.91, 7.13, 30.46], [-3.72, 9.4, 30.33], [-6.03, 8.73, 30.11], [-6.0, 6.58, 28.86], [-5.19, 10.45, 28.62], [-7.6, 10.44, 28.38], [-9.18, 8.21, 28.41], [-3.68, 5.99, 28.52], [-3.86, 8.49, 28.03], [-4.78, 4.65, 26.76], [-5.17, 7.02, 26.72], [-5.99, 9.32, 26.45], [-7.56, 7.0, 26.61], [-8.47, 9.21, 26.32], [-2.84, 6.72, 26.37], [0.09, 1.72, 36.58], [0.93, 6.1, 36.24], [-1.49, 6.04, 36.34], [-3.03, 3.83, 36.31], [-10.15, 10.62, 36.13], [2.0, 3.9, 36.07], [-11.44, 9.15, 34.76], [0.93, 2.59, 34.32], [0.13, 4.9, 34.37], [-1.45, 2.67, 34.33], [-2.26, 4.94, 34.19], [-9.27, 11.06, 34.01], [-1.4, 6.64, 32.73], [-8.42, 12.78, 32.44], [1.72, 3.71, 32.38], [0.18, 1.42, 32.38], [0.92, 6.01, 32.34], [-2.36, 3.91, 32.03], [-0.34, 4.62, 30.81], [-0.5, 7.06, 30.51], [-9.14, 11.63, 30.44], [-10.75, 9.38, 30.44], [1.01, 2.59, 30.34], [-1.31, 1.89, 30.09], [1.83, 4.31, 28.76], [-0.46, 3.58, 28.63], [-2.88, 3.68, 28.52], [-1.28, 5.86, 28.55], [-8.41, 12.77, 28.49], [0.95, 1.59, 28.0], [-9.46, 11.44, 26.75], [2.77, 4.76, 26.56], [-1.26, 2.51, 26.63], [0.31, 4.78, 26.55], [-0.55, 7.04, 26.64], [-10.74, 9.09, 25.66]], "largest_force_eV_per_A": 0.02}, "run_times": ["structure search with the learned potential PET-MAD and D3 (192 atoms): 409 s on 16 vCPUs (AMD EPYC).", "r²SCAN+rVV10 potentials and edges of a bulk crystal in our DFT code (5 atoms): 5 s on 16 vCPUs (AMD EPYC).", "HSE06 band edges of a bulk crystal in our DFT code (5 atoms): 7 s on 16 vCPUs (AMD EPYC).", "r²SCAN+rVV10 relaxation of a slab in our DFT code, 3 runs (72 to 192 atoms): 181 to 1,085 s each on 16 vCPUs (AMD EPYC, Intel Xeon).", "r²SCAN+rVV10 single point of a slab in our DFT code, 3 runs (72 to 192 atoms): 106 to 623 s each on 16 vCPUs (AMD EPYC, Intel Xeon)."]}